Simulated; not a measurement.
{"formula": "PdPt3Ga2", "space_group": "Pmc2_1", "property": "orbital make-up of the electronic states", "method": {"name": "r²SCAN, with Löwdin's projections of the states", "program": "our DFT code", "known_error": "In our tests on 61 crystals, our DFT code and VASP agreed within 0.05 eV on a centre and 1 point on a share nine times in ten, but another choice of orbitals often changes a share by 10 to 60% of itself, and typically moves a centre by 0.1 eV, or by 0.3 for an early metal's d and 0.7 for a metal's p."}, "notes": ["Our DFT code projects the states on free atoms' orbitals, made orthogonal by Löwdin's method, and our own script averages over energy, so counts and shares are approximate.", "A shell's centre is the mean energy of the middle 80% of its filled states, over all its element's atoms, and its marks are the means around their 10% and 90% points. Its count includes its share of the bonds, so a formally empty shell has one too.", "Energies are from the Fermi level, and states are counted down to −12 eV, or −17 for Ga 4s and Ga 4p. A shell may have gaps between its marks, so its centre is a mean and needn't be a level. Weight in a distant band can pull a mark far out, and the centre too.", "Densities of states are of both spins, and are converged to about 5%, except beside narrow peaks and in dips. Those at the Fermi level are averaged over about 0.1 eV, so beside a steep edge they take in its tail.", "The rest of the states lies in shells that aren't named, such as most elements' outer s, or in no orbital, as between the atoms. Most metals' empty p shells aren't projected on, so their neighbours' counts and shares take in part of that weight.", "These states are calculated without spin–orbit coupling, which would split Pt 5d."], "values": {"filled_shells": {"Pd 4d": {"electrons_per_atom": 9.3, "centre_eV": -3.01, "lower_mark_eV": -5.2, "upper_mark_eV": -1.3}, "Pt 5d": {"electrons_per_atom": 9.0, "centre_eV": -3.41, "lower_mark_eV": -5.8, "upper_mark_eV": -1.3}, "Ga 4s": {"electrons_per_atom": 1.1, "centre_eV": -7.59, "lower_mark_eV": -9.7, "upper_mark_eV": -2.1}, "Ga 4p": {"electrons_per_atom": 2.2, "centre_eV": -4.52, "lower_mark_eV": -7.7, "upper_mark_eV": -1.2}}, "states_at_the_fermi_level_per_eV_per_atom": 0.41, "mean_states_per_eV_per_atom_in_ranges_from_the_fermi_level": {"−1.5 to 0 eV": 0.62, "−0.3 to 0 eV": 0.38, "0 to 0.3 eV": 0.36, "0 to 1.5 eV": 0.26}, "shares_at_the_fermi_level_percent": {"Pt 5d": 45, "Ga 4p": 24, "Pd 4d": 15, "Ga 4s": 6, "the rest": 11}, "states_at_the_fermi_level_per_eV_per_atom_of_its_element": {"Pd 4d": 0.37, "Pt 5d": 0.37, "Ga 4s": 0.071, "Ga 4p": 0.29}}, "structure": {"cell": {"a": 4.068, "b": 7.859, "c": 5.567}, "sites": [["Pd", "2a", 0, 0.0439, 0], ["Pt", "2a", 0, 0.3184, 0.3823], ["Pt", "2b", 0.5, 0.182, 0.704], ["Pt", "2b", 0.5, 0.4524, 0.0845], ["Ga", "2a", 0, 0.3557, 0.8396], ["Ga", "2b", 0.5, 0.14, 0.2501]], "relaxed_in": "r²SCAN", "starting_structure": "a guess, made by putting other elements into another crystal's structure, and relaxing or resizing it with learned potentials"}, "ground_state": {"method": "r²SCAN", "program": "our DFT code", "energy_above_hull_meV_per_atom": 0, "magnetic_order": "none"}, "notes_on_the_results": {"notes": ["Within 1.5 eV of the Fermi level the density of states, per eV and atom and averaged over about 0.1 eV, is highest (1.26) at the lower end of that range. Within 1.5 eV of the Fermi level it is lowest (0.16) at +0.75 eV."]}, "run_times": {"this_property": ["Our DFT code, r²SCAN single point with density of states (12 atoms, 315 k-points, 1,728-point k-mesh for the density of states): 69 s on 16 vCPUs (AMD EPYC)."]}}